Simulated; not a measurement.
{"formula": "YSc3(BO3)4", "space_group": "P-1", "property": "Bader charges", "method": {"name": "r²SCAN, with Bader's analysis of the density", "program": "our DFT code", "known_error": "In our tests on over 100 crystals, our DFT code's and VASP's mean charges of an element differed by 0.01 e in the median, and by about 0.3 e at most, in perchlorates, where our DFT code's match a calculation with all the electrons."}, "notes": ["A Bader charge is not an oxidation state: in a salt it's usually smaller, and in an alloy it also counts how the atoms share the space.", "Our own script averages the atoms' charges, and gives any maximum of the density on a bond between two like atoms of a non-metal or metalloid to those atoms.", "The remaining notes are on the crystal's structure and ground state.", "The gap in r²SCAN is typically 20 to 30% too narrow, by our tests."], "values": {"mean_charges_e": {"Y": 2.33, "Sc": 2.19, "B": 2.42, "O": -1.55}, "mean_basin_volumes_Å3": {"Y": 12.1, "Sc": 8.5, "B": 1.5, "O": 13.8}}, "structure": {"cell": {"a": 4.812, "b": 5.901, "c": 7.639, "alpha": 105.11, "beta": 90.13, "gamma": 90.04}, "sites": [["Y", "1a", 0, 0, 0], ["Sc", "1b", 0, 0, 0.5], ["Sc", "1e", 0.5, 0.5, 0], ["Sc", "1h", 0.5, 0.5, 0.5], ["B", "2i", 0.0025, 0.4933, 0.7461], ["B", "2i", 0.4973, 0.9966, 0.2588], ["O", "2i", 0.1436, 0.3534, 0.6007], ["O", "2i", 0.1512, 0.6267, 0.8909], ["O", "2i", 0.2124, 0.997, 0.2637], ["O", "2i", 0.2847, 0.4955, 0.2509], ["O", "2i", 0.3513, 0.8536, 0.6061], ["O", "2i", 0.3721, 0.1506, 0.8874]], "relaxed_in": "r²SCAN", "starting_structure": "a guess, made by putting other elements into another crystal's structure, and relaxing or resizing it with learned potentials"}, "ground_state": {"method": "r²SCAN", "program": "our DFT code", "energy_above_hull_meV_per_atom": 14, "magnetic_order": "none"}, "run_times": {"this_property": ["Our DFT code, r²SCAN single point with Bader charges (20 atoms, 192 k-points): 18 s on 16 vCPUs (AMD EPYC)."]}}